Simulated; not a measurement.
{"subject": "a clean grain boundary", "material": "WC (WC type)", "boundary": "Σ7 (21-30) twin boundary", "method": "Plane-wave PAW DFT in our DFT code, at 0 K, without vibrations or spin–orbit coupling. The cell is a periodic bicrystal of 48 atoms, with two equivalent boundaries about 12 Å apart. r²SCAN relaxed its atoms (to 0.01 eV/Å, from a shaken start in place of the program's test for saddles) and its third vector, with the other two held at r²SCAN's bulk lattice. The boundary's energy is the bicrystal's excess over the perfect crystal, on the same k-points in the plane. The work of separation is the energy to part one boundary into two faces in the same repeat, so it has no plastic work and no larger reconstruction. The faces are as the cut leaves them, and may keep part of the boundary. r²SCAN relaxed the faces on a coarser mesh, and their energy is on the bicrystal's. The values in PBEsol and RPBE are single points on r²SCAN's structures, scaled evenly to each method's own bulk volume. The bicrystal's mesh has 156 k-points, a Gaussian smearing of 0.15 eV is extrapolated to none, and the smooth cutoff's middle is 450 eV in r²SCAN, 450 eV in PBEsol and 450 eV in RPBE. The search for lower electronic states was on for these energies.", "search": "Potentials only proposed the structures. 2,560 trials, many with annealing, varied the grains' slide and the boundary's number of atoms, in repeats of up to 2 coincidence cells, at the crystal's own composition. Most ran on the learned potential NEP89, and the learned potential PET-MAD ranked the best. The first two searches, which were independent, ended on the same energy. r²SCAN relaxed 3 candidates, and this is the lowest that ended soundly, or the simplest within 0.003 J/m² plus 0.7% of it. The cut is the weakest that the potential found among 40 flat and wavy ones.", "lab_check": "Our energies of conducting compounds' boundaries have no lab check, as we found no usable measurement.", "our_tests": "These are of samples from all our crystals. Of 62 boundaries searched again, about three times as long and from other seeds, 4 fell by 3 to 5% in energy and no other by over 1%. In 30, grains 1.7 times as thick changed the energy by 1.3% on average (at most 6.5%), and the excess volume by 0.03 Å (10% of its mean). Relaxing 13 again, with no symmetry and the program's own tolerances and test for saddles, left 12 within 0.5%, while one grain of the other transformed. On six, VASP's r²SCAN was within 3% of our DFT code's in the work of separation, and in the energy within 4%, or 0.003 J/m² for a twin of 0.02.", "doubts": ["Its work of separation is an upper bound, as a larger repeat or a further search may find a weaker cut."], "geometry": {"relation": "The upper grain is the lower one turned by 180° about the boundary's normal.", "disorientation_deg": 38.2, "lower_grain's_directions": {"x": "[0001]", "y": "[4-510]"}, "r²SCAN_lattice_constants_A": [2.913, 2.913, 2.836], "in_series": ["twins by 180° on planes through [0001], at 21.8° (twice the plane's angle to (11-20))", "twins by 180° about the boundary's normal"]}, "boundary_energy_J_m2": {"r²SCAN": 3.196, "PBEsol": 3.203, "RPBE": 2.936}, "work_of_separation_J_m2": {"r²SCAN": 5.05, "PBEsol": 5.26, "RPBE": 4.23}, "agreement": "The methods agree on the sign of the boundary's energy, and span 8% of r²SCAN's value. The methods agree on the sign of the work of separation, and span 20% of r²SCAN's value.", "r²SCAN_plain_faces": {"about": "r²SCAN relaxed the perfect crystal's slab, 14 Å thick or more and in its smallest repeat, at the flat cut on this plane that the potential found weakest. Where the grains' planes differ, it's the mean of their two slabs. The work to those faces is the work of that cleaving less the boundary's energy.", "work_of_cleaving_the_perfect_crystal_J_m2": 8.24, "work_of_separation_to_those_faces_J_m2": 5.04}, "r²SCAN_form": {"about": "A bond joins unlike atoms within 2.75 Å, so any between like atoms go uncounted. An atom is disturbed if its nearest shells, of twelve or more atoms, lie, as a root mean square, over a tenth of the shortest bond from their places in either grain. A hole's radius is the distance from its middle to the nearest nucleus. Counts are for one boundary.", "excess_volume_A3_per_A2": 0.12, "repeat_in_coincidence_cells": 1, "repeat's_area_A2": 21.9, "the_boundary's_plane_is": "no mirror or glide plane", "disturbed_atoms_per_nm2": 54.9, "net_bonds_missing_per_nm2": 13.7, "bonds_cut_in_separation_per_nm2": 13.7, "shortest_distances_A": {"bicrystal": {"C–C": 2.69, "C–W": 2.09, "W–W": 2.73}, "bulk": {"C–C": 2.84, "C–W": 2.2, "W–W": 2.84}}, "roomiest_hole's_radius_A": {"bicrystal": 1.88, "bulk": 1.82}}, "r²SCAN_sites": {"about": "The 12 most disturbed of the boundary's unlike sites, and then the bulk's.", "columns": ["element", "height_over_the_boundary_A", "in_each_repeat", "bonds", "shortest_bond_A", "mean_bond_A", "voronoi_volume_A3", "bader_charge_e"], "rows": [["W", -0.83, 1, 4, 2.12, 2.14, 11.8, 1.06], ["C", -0.31, 1, 5, 2.12, 2.18, 11.1, -1.35], ["C", 0.72, 1, 5, 2.14, 2.2, 10.9, -1.3], ["W", 0.39, 1, 5, 2.09, 2.16, 11.6, 1.34], ["C", -1.48, 1, 5, 2.09, 2.11, 10.1, -1.43], ["W", 1.49, 1, 5, 2.16, 2.17, 10.8, 1.21], ["W", -1.48, 1, 7, 2.13, 2.23, 9.8, 1.75], ["C", 1.74, 1, 6, 2.17, 2.2, 10.3, -1.5], ["W", 2.22, 1, 6, 2.17, 2.2, 10.4, 1.65], ["C", -2.34, 1, 6, 2.15, 2.18, 10.3, -1.51], ["C", 2.64, 1, 6, 2.16, 2.2, 10.6, -1.5], ["W", -2.55, 1, 6, 2.11, 2.17, 10.3, 1.53], ["W", "bulk", null, 6, 2.2, 2.2, 10.4, 1.49], ["C", "bulk", null, 6, 2.2, 2.2, 10.4, -1.49]]}, "r²SCAN_other_forms": [{"repeat_in_coincidence_cells": 1, "boundary_energy_J_m2": 3.34, "excess_volume_A3_per_A2": 0.27}, {"repeat_in_coincidence_cells": 1, "boundary_energy_J_m2": 4.279, "excess_volume_A3_per_A2": 0.42}], "r²SCAN_structure": {"about": "The relaxed bicrystal, in Cartesian Å. One boundary lies at z = 11.56, and the other at about 0.", "cell": [[2.836, 0.0, 0.0], [0.0, 7.706, 0.0], [0.0, 0.0, 23.12]], "atoms": ["W 0.71 4.75 0.39", "C 2.13 6.33 0.72", "W 0.71 2.08 1.49", "C 2.13 3.70 1.74", "W 0.71 6.99 2.22", "C 2.13 0.93 2.64", "W 0.71 4.29 3.31", "C 2.13 5.94 3.55", "W 0.71 1.51 4.26", "C 2.13 3.17 4.57", "W 0.71 6.49 5.15", "C 2.13 0.42 5.51", "W 0.71 3.72 6.14", "C 2.13 5.39 6.42", "W 0.71 0.96 7.11", "C 2.13 2.61 7.40", "W 0.71 5.94 7.99", "C 2.13 7.58 8.41", "W 0.71 3.15 9.01", "C 2.13 4.82 9.22", "W 0.71 0.43 10.08", "C 2.13 2.02 10.08", "W 0.71 5.42 10.73", "C 2.13 6.91 11.25", "W 2.13 2.95 11.95", "C 0.71 1.38 12.28", "W 2.13 5.63 13.05", "C 0.71 4.01 13.30", "W 2.13 0.72 13.78", "C 0.71 6.78 14.20", "W 2.13 3.42 14.87", "C 0.71 1.77 15.11", "W 2.13 6.20 15.82", "C 0.71 4.54 16.13", "W 2.13 1.22 16.71", "C 0.71 7.29 17.07", "W 2.13 3.98 17.70", "C 0.71 2.32 17.98", "W 2.13 6.74 18.67", "C 0.71 5.09 18.96", "W 2.13 1.77 19.55", "C 0.71 0.13 19.97", "W 2.13 4.56 20.57", "C 0.71 2.89 20.78", "W 2.13 7.28 21.64", "C 0.71 5.69 21.64", "W 2.13 2.29 22.29", "C 0.71 0.80 22.81"]}, "notes_on_the_results": {"doubts": ["In r²SCAN the cleaved cell is spin-polarised."]}, "run_times": ["search for the boundary's low forms, on the learned potential NEP89 (in LAMMPS) and the learned potential PET-MAD, 2 runs: 727 to 773 s each on 16 vCPUs (Intel Xeon).", "r²SCAN relaxation of the bulk, in our DFT code (2 atoms): 23 s on 16 vCPUs (AMD EPYC).", "r²SCAN relaxation of one form of the boundary, with single points of it and of the perfect crystal, in our DFT code, 3 runs (48 to 52 atoms): 239 to 268 s each on 16 vCPUs (AMD EPYC 9755, Intel Xeon).", "r²SCAN single points of the bicrystal and the perfect crystal, in our DFT code, 3 runs (48 to 52 atoms): 231 to 378 s each on 16 vCPUs (AMD EPYC, Intel Xeon).", "search for the weakest cut, on the learned potential PET-MAD (48 atoms): 49 s on 16 vCPUs (AMD EPYC).", "r²SCAN relaxation and single point of the cleaved cell, in our DFT code, 2 runs (30 to 48 atoms): 724 to 1,342 s each on 16 vCPUs (AMD EPYC 9755, Intel Xeon).", "PBEsol relaxation of the bulk, in our DFT code (2 atoms): 26 s on 16 vCPUs (AMD EPYC).", "PBEsol single points of the bicrystal and the perfect crystal, in our DFT code (48 atoms): 188 s on 16 vCPUs (Intel Xeon).", "PBEsol single point of the cleaved cell, in our DFT code (48 atoms): 328 s on 16 vCPUs (Intel Xeon).", "RPBE relaxation of the bulk, in our DFT code (2 atoms): 22 s on 16 vCPUs (AMD EPYC).", "RPBE single points of the bicrystal and the perfect crystal, in our DFT code (48 atoms): 183 s on 16 vCPUs (Intel Xeon).", "RPBE single point of the cleaved cell, in our DFT code (48 atoms): 384 s on 16 vCPUs (Intel Xeon).", "search for the perfect crystal's weakest flat cut, on the learned potential PET-MAD (30 atoms): 27 s on 8 vCPUs (AMD EPYC)."]}